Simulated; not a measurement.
{"formula": "GaZrF5", "space_group": "P2_1/c", "property": "effective masses", "method": {"name": "r²SCAN without spin–orbit coupling or phonons, as the bare bands' conductivity masses, averaged over each edge's carriers at 300 K", "program": "The DFT code and BoltzTraP2 26.3.1"}, "notes": ["A carrier's mass is the harmonic mean over directions.", "The distance to the next band is the least at one k-point, among the states within 0.1 eV of the edge.", "Coordinates of k are in the reciprocal axes of the conventional cell.", "The remaining notes are on the crystal's structure and ground state.", "The gap of a halide in r²SCAN is typically 25 to 35% too narrow, by our tests."], "caution": "Some of these results are doubtful; see the notes after them.", "values": {"electron_mass_mₑ": 3.3, "electron_masses_by_direction_mₑ": {"along c": 2.0, "along b": 3.0, "normal to the bc plane": 16}, "electron_density_of_states_mass_mₑ": 4.5, "effective_density_of_conduction_states_at_300_K_per_cm3": 2.4e+20, "conduction_bottom_at": "Γ", "distance_to_the_next_conduction_band_eV": 0.14, "hole_mass_mₑ": 11, "hole_masses_by_direction_mₑ": {"at 5° from a": 7.8, "along b": 11, "at 5° from the normal to the ab plane": 20}, "hole_density_of_states_mass_mₑ": 14, "effective_density_of_valence_states_at_300_K_per_cm3": 1.3e+21, "valence_top_at": "near k = (0.42, 0, −0.5)", "distance_to_the_next_valence_band_eV": 0.0}, "structure": {"cell": {"a": 6.698, "b": 8.001, "c": 7.87, "beta": 108.39}, "sites": [["Ga", "4e", 0.0295, 0.0984, 0.3353], ["Zr", "4e", 0.4911, 0.6607, 0.6622], ["F", "4e", 0.1843, 0.7084, 0.6405], ["F", "4e", 0.2017, 0.2236, 0.715], ["F", "4e", 0.3118, -0.002, 0.9516], ["F", "4e", 0.4816, 0.5632, 0.2054], ["F", "4e", 0.4983, 0.213, 0.5628]], "relaxed_in": "r²SCAN", "starting_structure": "a guess, made by putting other elements into another crystal's structure, and relaxing or resizing it with learned potentials"}, "ground_state": {"method": "r²SCAN", "program": "dft", "energy_above_hull_meV_per_atom": 90, "magnetic_order": "none"}, "notes_on_the_results": {"notes": ["The remaining notes are on the crystal's structure and ground state.", "The crystal's relaxation moved far from the starting structure."], "on_the_method": {"known_error": "We have no test on bands as narrow as its electrons' and holes', whose masses depend strongly on the functional, and whose real carriers often hop as small polarons."}}, "run_times": {"this_property": ["r²SCAN single point with band energies, 6 runs (28 atoms, 24 k-points): from 13 s (bands at 48 k-points) to 70 s (bands at 320 k-points) on 16 vCPUs (AMD EPYC), summing to 3.5 min.", "r²SCAN single point with band energies (28 atoms, 24 k-points, bands at 1 k-point): 14 s on 4 vCPUs (AMD EPYC).", "BoltzTraP2, band interpolation and Boltzmann transport (28 atoms, 5 bands, 653 irreducible k-points): 30 s on 4 vCPUs (AMD EPYC).", "Together these used 59 vCPU-minutes."]}}